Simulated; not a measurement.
{"formula": "MnSAt", "space_group": "Pmmn", "property": "magnetic ground state among collinear orders", "method": {"name": "r²SCAN+rVV10", "program": "dft", "known_error": "On metals of V to Ni other than oxides and halides in our tests, it told rightly whether a magnet has a net moment or is an antiferromagnet in 82 of 96, made strong magnets' net moments 14% too large on average, and gave moments to 13 of 22 that have no magnetic order."}, "notes": ["The moments are spins alone, and a site's is that within a sphere whose radius is about 0.4 of its atom's shortest bond.", "The values with spin–orbit coupling rest on a further run, with no atom moved and the spins started along c. All the others leave it out.", "Nearly all the compounds of At from which the hull is built are copies of like elements' compounds, so a missing competing phase is likelier than usual.", "Spin–orbit coupling, left out unless a result names it, is strong in At. In our r²SCAN tests it raised four astatides' formation energies by 0.2 eV per At atom, lowered KAtF₄'s by as much, and narrowed the astatides' gaps by up to 0.9 eV.", "Plain r²SCAN's moments in the antiferromagnetic metals that we tested were about right where the measured ones are large, but 1 to 2 μB too high where those are about 2 μB or less. Plain r²SCAN also gives moments, small or large, to many metals that have no magnetic order.", "r²SCAN's large moments on Mn made several metals' volumes over 5% too large in our tests."], "caution": "Some of these results are doubtful; see the notes after them.", "structure": {"origin_choice": 2, "cell": {"a": 3.752, "b": 4.837, "c": 8.914}, "sites": [["Mn", "2a", 0.25, 0.25, 0.0974], ["S", "2b", 0.25, 0.75, 0.0753], ["At", "2b", 0.25, 0.75, 0.6577]], "relaxed_in": "r²SCAN+rVV10", "starting_structure": "a guess, made by putting other elements into a structure that a learned potential had relaxed, and scaling its cell"}, "values": {"magnetic_order": "antiferromagnetic", "kind_of_order_is_decided_in_this_method": false, "net_moment_μB_per_formula_unit": 0.0, "site_moments_μB": {"Mn": [3.79, -3.79], "At": [0.09, -0.09]}, "with_spin_orbit": {"sizes_of_spin_moments_μB": {"Mn": 3.83}}, "without_it_on_the_same_k_points": {"sizes_of_spin_moments_μB": {"Mn": 3.79}}, "list_of_orders": [{"order": "parallel spins", "energy_meV_per_magnetic_atom": 0}, {"order": "the ground state's order (spins opposed in all of the Mn–Mn pairs at 3.60 Å, none at 4.83 Å and none at 7.72 Å)", "energy_meV_per_magnetic_atom": 11.2}, {"order": "spins opposed in none of the Mn–Mn pairs at 3.60 Å, none at 4.83 Å and all at 7.72 Å", "energy_meV_per_magnetic_atom": 27}, {"order": "spins opposed in all of the Mn–Mn pairs at 3.60 Å, none at 4.83 Å and all at 7.72 Å", "energy_meV_per_magnetic_atom": 28}, {"order": "spins opposed in half of the Mn–Mn pairs at 3.60 Å, all at 4.83 Å and half at 7.72 Å", "energy_meV_per_magnetic_atom": 148}]}, "ground_state": {"method": "r²SCAN+rVV10", "program": "dft", "energy_above_hull_meV_per_atom": 76}, "notes_on_the_results": {"notes": ["By their coarse meshes of k-points, the list's energies can be several meV off.", "The magnetic order is undecided, since the lowest states are too close to rank with confidence. One of them has a net moment of 4.0 μB per formula unit, and the values are for another. Spins are opposed in all of the Mn–Mn pairs at 3.52 Å and in none at 3.75 Å. The spins form (001) layers 1.7 to 7.2 Å apart, two up and two down. The pairs that S bridges at over 140° are Mn–S–Mn at 4.84 Å (171°), all parallel.", "This is the lowest state found from 13 collinear starts. The list's distances and energies, per Mn, are from rougher runs with fewer k-points, on the structure relaxed from parallel spins. With the two compared states relaxed and with the full k-points, this state lies 1.1 meV per Mn below parallel spins. The list leaves out further states, from +42 up.", "This order ends lower than in the list, after a relaxation that shifts atoms by up to 0.07 Å."]}}